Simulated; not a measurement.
{"property": "how strain changes a point defect's energies", "host": "α-quartz", "formula": "SiO2", "defect": "Mg on a site of Si paired with P on a site of Si", "symbol": "Mg_Si–P_Si", "method": "Plane-wave PAW DFT, in a supercell of 144 sites with one k-point away from Γ, Gaussian smearing of 0.01 eV and no symmetry, at 0 K and without vibrations, dispersion or spin–orbit coupling. Each charge starts from its own lowest site, structure and spin, which a search of many sites, rebonded shapes and random moves had found in r²SCAN and HSE06, without strain and with an older build. HSE06 relaxed the atoms to 0.005 eV/Å without strain, and to 0.01 at each strain of the series. DD-r²SCAN, r²SCAN and HSEsol each moved the atoms again, without strain. Each method has its own lattice and elastic constants, and its cutoff's middle is 510 eV in HSE06, 570 eV in DD-r²SCAN, 570 eV in r²SCAN and 570 eV in HSEsol. DD-r²SCAN is a dielectric-dependent global hybrid on r²SCAN, whose 41.7% of exact exchange is the inverse of r²SCAN's optical permittivity. G₀W₀ gives only the slope of the host's gap, on r²SCAN's orbitals and lattice and among 4×4×2 k-points, and warned that its gap or screening isn't converged. Each relaxed cell was searched for lower electronic states, with an open shell's net spin held. A strained one starts from the unstrained structure and magnetic order, so another form may come lower under strain. Dipoles come from the stress less the perfect supercell's, averaged over the defect's own symmetry. Charged formation energies have Kumagai and Oba's correction, with r²SCAN's static permittivity and its slope in the strain. Their dipoles take the band edge's own slope, in place of the program's estimated offset.", "known_error": "Against measurements, and as a share of their mean size, HSE06 missed the volumes of 12 dopants in Si, Ge, GaAs and diamond by 20% on average, the pressure shifts of 16 levels in Si, Ge, GaAs and InP by 19%, and the traceless dipoles of 6 defects in Si and diamond by 26%, with every clear sign right. Most of those levels' shifts are largely the band's own. No other host was checked, and so no oxide or nitride.", "definitions": "Strain and stress are positive in tension. The conventional cell's a lies along x and its b in the plane of x and y, and tensors are listed as xx, yy, zz, yz, xz and xy. The elastic dipole is minus the formation energy's slope in the strain, with the atoms' chemical potentials fixed. The relaxation volume is that energy's slope in the pressure, where 1 Å³ is 6.24 meV/GPa. It's the crystal's change of volume at a fixed number of sites. An atom's listed neighbours are only its nearest, and may leave out bonds that are over about a tenth longer. A charged defect's values depend on where its electrons go, and have the Fermi level tied to the valence band's top unless they name the conduction band. Where a strain splits either edge, dipoles and slopes take its mean, while the series takes the highest valence state and the lowest conduction one. Under biaxial strain the crystal is a film on the named plane with a free face, and under uniaxial stress a bar along the named direction with free sides, both by linear elasticity. Slopes are for the printed orientation under each equivalent plane or direction. The series takes at each sign the one that lowers the energy most, as if the defect could turn. Each charge is oriented and turned by itself, so the difference of two charges' printed slopes needn't be a level's. The values hold only for the printed form and its copies under the host's symmetry. Any form on an unlike site or along an unlike bond wasn't strained, though it can lie close in energy and have slopes of the other sign.", "notes": ["In this host relaxation volumes, and the slopes that follow from them, can depend on the supercell's size. In r²SCAN a larger supercell changed 5 of 14 tested states' relaxation volumes in this host by 12 to 26%.", "A charged state's volume from the pressure series' energies is rough in this host. A level that involves a strongly relaxed state can depend on the cell. ", "By the search it can also take the charge -3, +1 and +2, at which it wasn't strained.", "All the methods share a supercell and k-point that needn't have the host's symmetry. Where an unpaired electron has nearly equal orbitals to choose from, that can pick one or turn the dipole.", "r²SCAN has no value for the charge 0, since its spin was shared out differently."], "host_crystal": {"space_group": "P3_221", "a_b_c_Å": {"HSE06": [4.982, 4.982, 5.467], "DD-r²SCAN": [4.904, 4.904, 5.392], "r²SCAN": [4.919, 4.919, 5.416], "HSEsol": [4.932, 4.932, 5.418]}, "volume_per_atom_Å3": {"HSE06": 13.06, "DD-r²SCAN": 12.48, "r²SCAN": 12.61, "HSEsol": 12.68}, "bulk_modulus_GPa": {"HSE06": 32, "DD-r²SCAN": 36, "r²SCAN": 38, "HSEsol": 31}, "elastic_constants_in_HSE06_GPa": {"C11": 87, "C12": -3, "C13": 7, "C14": 20, "C24": -20, "C33": 94, "C44": 55, "C56": 20, "C66": 45}, "band_gap_eV": {"HSE06": 7.7, "DD-r²SCAN": 10.63, "r²SCAN": 6.61, "HSEsol": 7.73}, "gap_under_pressure_meV_per_GPa": {"HSE06": 105.0, "DD-r²SCAN": 129.0, "r²SCAN": 93.1, "HSEsol": 104.0, "G₀W₀": 77.2}, "dipole_to_add_per_unit_charge_for_the_conduction_band_in_HSE06_eV": [3.5, 3.5, 3.0, 0.0, 0.0, 0.0]}, "states": [{"charge": 0, "net_spin_μB": 1, "structure_in_HSE06": {"point_group_within_0.04_Å": "1", "in_words": "One P has 4 O at 1.47 to 1.55 Å, and lies 0.19 Å from a site of Si, which in the perfect crystal has 4 neighbours at a mean 1.61 Å. One Mg has 4 O at 1.83 to 2.01 Å, and lies 0.33 Å from a site of Si, which in the perfect crystal has 4 neighbours at a mean 1.61 Å. The host's other largest moves are O by 0.44 Å, O by 0.43 Å and O by 0.41 Å. The largest moments, in μB, are 0.76 on O.", "nearest_atoms_Å": ["P 1.31 -0.28 0.87", "Mg -1.31 0.21 -0.87", "O 0.48 0.27 -0.22", "O 0.77 -1.58 1.49", "O 1.44 0.72 2.05", "O 2.73 -0.60 0.33", "O -1.83 1.68 -1.82", "O -2.40 -0.64 0.38", "O -1.28 -1.29 -2.22", "O -2.15 2.74 -4.20"]}, "Bader_charges_and_volumes_in_HSE06": "P +3.93 e and 2.7 Å³; Mg +1.76 e and 5.0 Å³; the perfect host's O -1.68 e and 18.2 Å³; the perfect host's Si +3.35 e and 2.7 Å³", "elastic_dipole_eV": {"HSE06": [2.8, 1.3, 1.2, -1.5, 2.0, -3.1], "DD-r²SCAN": [3.0, 1.6, 1.6, -1.5, 1.6, -3.4], "HSEsol": [2.4, 1.2, 0.2, -1.8, 2.3, -2.8]}, "relaxation_volume_Å3": {"HSE06": 9.0, "DD-r²SCAN": 9.4, "HSEsol": 7.0}, "slopes_of_the_formation_energy": {"meV_per_%_of_biaxial_strain": {"(0 0 1)": {"HSE06": -39, "DD-r²SCAN": -44, "HSEsol": -36}}, "meV_per_%_of_strain_under_uniaxial_stress": {"[1 0 0]": {"HSE06": -32, "DD-r²SCAN": -33, "HSEsol": -30}, "[1 1 0]": {"HSE06": 23, "DD-r²SCAN": 28, "HSEsol": 26}, "[0 1 0]": {"HSE06": -46, "DD-r²SCAN": -51, "HSEsol": -44}}}}, {"charge": -1, "net_spin_μB": 0, "structure_in_HSE06": {"point_group_within_0.1_Å": "1", "in_words": "One Mg has 4 O at 1.86 to 1.98 Å, and lies 0.21 Å from a site of Si, which in the perfect crystal has 4 neighbours at a mean 1.61 Å. One P has 4 O at 1.46 to 1.56 Å, and lies on a site of Si, which in the perfect crystal has 4 neighbours at a mean 1.61 Å. The host's other largest moves are O by 0.49 Å, O by 0.37 Å, O by 0.36 Å and O by 0.31 Å.", "nearest_atoms_Å": ["Mg -0.83 1.03 -0.96", "P 0.77 -1.07 0.96", "O 0.34 0.22 0.42", "O 2.17 -0.94 1.60", "O 0.88 -2.20 -0.09", "O -0.19 -1.61 2.06", "O -1.84 2.40 -0.19", "O -1.90 -0.40 -1.51", "O 0.37 1.66 -2.26", "O -2.27 -2.87 -2.23", "O -2.26 4.92 0.38"]}, "Bader_charges_and_volumes_in_HSE06": "Mg +1.76 e and 5.0 Å³; P +3.93 e and 2.7 Å³", "elastic_dipole_eV": {"HSE06": [-2.6, 7.7, 0.5, -1.4, 0.4, 0.8], "DD-r²SCAN": [-2.2, 7.6, 0.6, -1.7, 0.3, 0.9], "r²SCAN": [-1.8, 7.5, 0.9, -1.4, 0.2, 0.9], "HSEsol": [-2.3, 7.2, 0.3, -1.6, 0.3, 0.8]}, "relaxation_volume_Å3": {"HSE06": 9.8, "DD-r²SCAN": 9.4, "r²SCAN": 9.8, "HSEsol": 9.6}, "relaxation_volume_with_the_Fermi_level_at_the_conduction_band_Å3": {"HSE06": -7.0, "DD-r²SCAN": -11.3, "r²SCAN": -5.1, "HSEsol": -7.1}, "slopes_of_the_formation_energy": {"meV_per_%_of_biaxial_strain": {"(0 0 1)": {"HSE06": -50, "DD-r²SCAN": -53, "r²SCAN": -55, "HSEsol": -49}}, "meV_per_%_of_strain_under_uniaxial_stress": {"[1 0 0]": {"HSE06": 25, "DD-r²SCAN": 26, "r²SCAN": 26, "HSEsol": 24}, "[1 1 0]": {"HSE06": -54, "DD-r²SCAN": -55, "r²SCAN": -56, "HSEsol": -51}, "[0 1 0]": {"HSE06": -42, "DD-r²SCAN": -39, "r²SCAN": -39, "HSEsol": -38}}}}], "levels": [{"transition": "(0/-1)", "notes": ["These charges' lowest forms are different centres, on unlike sites, along unlike axes or with their parts exchanged. So this level and its shifts hold only if the defect can move from one to the other."], "above_the_valence_band_eV": {"HSE06": 2.18, "DD-r²SCAN": 4.03, "HSEsol": 2.14}, "growth_of_its_distance_from_the_valence_band_meV_per_GPa": {"HSE06": 5, "DD-r²SCAN": 0, "HSEsol": 16}, "growth_of_its_distance_from_the_conduction_band_meV_per_GPa": {"HSE06": 100, "DD-r²SCAN": 129, "HSEsol": 88}}], "agreement_of_the_methods": "Each of the defect's volumes and slopes has 3 to 4 methods. Of the 13 that aren't close to zero, they agree on every sign, and their range is a median 15% of the largest size. They agree on the order of the charges' volumes.", "series_in_HSE06": {"hydrostatic_pressure": {"volume_change_%": [-1.5, 0.0, 1.5], "pressure_GPa": [0.52, 0.0, -0.45], "band_gap_eV": [7.754, 7.702, 7.649], "charge_0": {"change_in_formation_energy_meV": [26, 0, -25], "mean_distance_from_P_to_its_4_nearest_O_Å": [1.528, 1.528, 1.528], "mean_distance_from_Mg_to_its_4_nearest_O_Å": [1.9, 1.902, 1.904]}, "charge_-1": {"change_in_formation_energy_meV": [29, 0, -30], "mean_distance_from_Mg_to_its_4_nearest_O_Å": [1.898, 1.9, 1.902], "mean_distance_from_P_to_its_4_nearest_O_Å": [1.529, 1.529, 1.529]}, "(0/-1)_between_different_centres_above_the_valence_band_eV": [2.187, 2.185, 2.18]}, "biaxial_strain_on_(0 0 1)": {"strain_%": [-2.0, -1.0, 0.0, 1.0, 2.0], "stress_GPa": [-1.82, -0.88, 0.0, 0.78, 1.53], "volume_change_per_unit_strain": 1.85, "band_gap_eV": [7.834, 7.768, 7.702, 7.633, 7.55], "rise_of_the_valence_top_beyond_its_mean_slope_meV": [-1, -1, 0, 4, 21], "charge_0": {"change_in_formation_energy_meV": [72, 37, 0, -38, -74], "mean_distance_from_P_to_its_4_nearest_O_Å": [1.528, 1.528, 1.528, 1.528, 1.529], "mean_distance_from_Mg_to_its_4_nearest_O_Å": [1.896, 1.899, 1.902, 1.905, 1.909]}, "charge_-1": {"change_in_formation_energy_meV": [95, 48, 0, -51, -114], "mean_distance_from_Mg_to_its_4_nearest_O_Å": [1.895, 1.898, 1.9, 1.903, 1.905], "mean_distance_from_P_to_its_4_nearest_O_Å": [1.529, 1.529, 1.529, 1.529, 1.529]}, "(0/-1)_between_different_centres_above_the_valence_band_eV": [2.208, 2.196, 2.185, 2.171, 2.145]}, "uniaxial_stress_along_[1 0 0]_unless_another_is_named": {"strain_%": [-1.0, 0.0, 1.0], "stress_GPa": [-0.8, 0.0, 0.8], "volume_change_per_unit_strain": 0.89, "band_gap_eV": [7.733, 7.702, 7.657], "rise_of_the_valence_top_beyond_its_mean_slope_meV": [0, 0, 13], "charge_0": {"direction": ["[1 1 0]", null, "[0 1 0]"], "change_in_formation_energy_meV": [-24, 0, -48], "mean_distance_from_P_to_its_4_nearest_O_Å": [1.528, 1.528, 1.528], "mean_distance_from_Mg_to_its_4_nearest_O_Å": [1.903, 1.902, 1.905]}, "charge_-1": {"direction": ["[1 0 0]", null, "[1 1 0]"], "change_in_formation_energy_meV": [-24, 0, -69], "mean_distance_from_Mg_to_its_4_nearest_O_Å": [1.901, 1.9, 1.902], "mean_distance_from_P_to_its_4_nearest_O_Å": [1.529, 1.529, 1.529]}, "(0/-1)_between_different_centres_above_the_valence_band_eV": [2.185, 2.185, 2.163]}}, "run_times": ["HSE06 relaxation and search for lower states of the perfect supercell, in the DFT code (144 atoms): 24 s on one H200.", "HSE06 relaxation and search for lower states, in the DFT code, 2 runs (144 atoms): 25 to 32 s each on one H100.", "HSE06 relaxations and searches for lower states under strain of the perfect supercell, in the DFT code, 2 runs (144 atoms): 36 to 37 s each on one H100.", "HSE06 relaxations and searches for lower states under strain of the perfect supercell, in the DFT code, 3 runs (144 atoms): 38 to 68 s each on one H200.", "HSE06 relaxations and searches for lower states under strain, in the DFT code, 2 runs (144 atoms): 142 to 189 s each on one H100.", "DD-r²SCAN relaxation and search for lower states of the perfect supercell, in the DFT code (144 atoms): 47 s on one H200.", "DD-r²SCAN relaxation and search for lower states, in the DFT code, 2 runs (144 atoms): 37 to 51 s each on one H100.", "r²SCAN relaxation and search for lower states of the perfect supercell, in the DFT code (144 atoms): 97 s on 8 vCPUs (AMD EPYC).", "r²SCAN relaxation and search for lower states, in the DFT code, 2 runs (144 atoms): 131 to 375 s each on 8 vCPUs (AMD EPYC 9755).", "HSEsol relaxation and search for lower states of the perfect supercell, in the DFT code (144 atoms): 46 s on one H200.", "HSEsol relaxation and search for lower states, in the DFT code, 2 runs (144 atoms): 35 to 49 s each on one H100."]}